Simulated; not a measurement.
{"formula": "Ra3ZnGe2O8", "space_group": "P-3m1", "property": "band gap", "method": {"name": "HSE06, without phonons or spin–orbit coupling, but for the values that name the coupling", "program": "dft", "known_error": "In our tests on crystals other than halides to which it gave 4 to 6 eV, HSE06 missed 14 measured band gaps by 0.4 eV on average, nearly always too narrow, and 28 edges of absorption by as much, either way."}, "notes": ["The change that spin–orbit coupling makes to the gap is from HSE06 made self-consistent with it.", "The remaining notes are on the crystal's structure and ground state.", "Nearly all the compounds of Ra from which the hull is built are copies of like elements' compounds, so a missing competing phase is likelier than usual."], "structure": {"cell": {"a": 5.819, "c": 7.576}, "sites": [["Ra", "1a", 0, 0, 0], ["Ra", "2d", "1/3", "2/3", 0.3341], ["Zn", "1b", 0, 0, 0.5], ["Ge", "2d", "1/3", "2/3", 0.7655], ["O", "2d", "1/3", "2/3", -0.0076], ["O", "6i", 0.1697, 0.8303, 0.6764]], "relaxed_in": "r²SCAN", "starting_structure": "a guess, made by putting other elements into a known structure and scaling its cell"}, "values": {"band_gap_eV": 4.65, "gap_type": "indirect", "valence_top_at": "K", "conduction_bottom_at": "Γ", "least_direct_gap_eV": 4.79, "least_direct_gap_at": "Γ", "band_gap_with_spin_orbit_eV": 4.59, "gap_type_with_spin_orbit": "direct, or nearly so", "least_direct_gap_with_spin_orbit_eV": 4.59}, "ground_state": {"method": "r²SCAN", "program": "dft", "energy_above_hull_meV_per_atom": 53, "band_gap_eV": 3.63, "band_gap_with_spin_orbit_eV": 3.6, "magnetic_order": "none"}, "run_times": {"this_property": ["HSE06 single point with band energies (14 atoms, 36 k-points, bands at 4 k-points): 34 s on 16 vCPUs (Intel Xeon).", "HSE06 single point (14 atoms, 18 k-points): 10 s on 16 vCPUs (Intel Xeon).", "HSE06+SOC single point (14 atoms, 18 k-points): 82 s on 32 vCPUs (AMD EPYC).", "Together these used 55 vCPU-minutes."]}}